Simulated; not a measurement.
{"material": "amorphous Ge₂₂Si₁₁Te₆₇", "family": "chalcogenide glasses", "design": {"Ge": 22, "As": 0, "Sb": 0, "Si": 11, "Ga": 0, "chalcogens": {"Te": 100}}, "nominal_atomic_percent": {"Ge": 22, "Si": 11, "Te": 67.0}, "method": "One small cell of this glass, which a learned potential quenched from the melt. r²SCAN-D3 in the DFT code relaxed the atoms without spin, in a cell whose volume the potential had set, and HSE06 was run on the result. A gap lies between a cell's highest filled and lowest empty levels at Γ. The gap without tail states leaves about four orbitals per hundred atoms out of each band. The formation energy is from the elements' crystals, with no correction. The quench is many orders of magnitude faster than any real melt's, and the glass has no hydrogen or pores, so a deposited film may be denser or lighter. This composition may crystallise or unmix when it is really melted. In tests r²SCAN-D3 lowered the potential's resting cells by 20 to 75 meV/atom, so the potential's structures are approximate.", "check_against_measurements": "None of these values has been checked against measurements.", "atoms_in_the_cell": {"Ge": 18, "Si": 9, "Te": 54}, "shows_crystalline_order": false, "formation_energy_ev_per_atom": 0.046, "r2scan_gap_ev": 0.528, "r2scan_gap_without_tail_states_ev": 0.99, "hse06_gap_ev": 0.862, "hse06_gap_without_tail_states_ev": 1.348, "relaxation": {"converged": true, "steps": 11, "energy_change_ev": -1.837, "largest_force_left_ev_per_angstrom": 0.041}, "structure_from_the_learned_potential": {"cubic_cell_side_angstrom": 14.139, "positions_angstrom": {"Ge": [[4.998, 7.866, 7.286], [13.248, 1.644, 3.943], [7.186, 8.562, 0.947], [9.232, 13.243, 8.794], [8.739, 13.531, 12.892], [4.592, 11.44, 8.929], [8.871, 9.096, 2.878], [5.288, 0.319, 7.095], [13.34, 8.741, 2.896], [1.617, 13.465, 1.776], [11.813, 5.183, 4.304], [8.999, 6.436, 12.735], [1.561, 5.378, 0.488], [0.187, 5.182, 4.282], [5.897, 1.405, 13.965], [7.365, 1.809, 6.579], [1.949, 0.875, 13.823], [1.88, 2.563, 6.144]], "Si": [[11.553, 0.789, 10.539], [11.698, 4.149, 13.48], [4.401, 4.134, 13.342], [11.918, 4.553, 11.158], [11.297, 7.433, 9.786], [4.3, 12.24, 4.792], [12.443, 0.202, 12.583], [4.809, 4.008, 7.652], [4.724, 6.442, 13.724]], "Te": [[10.461, 9.515, 10.881], [6.416, 9.616, 8.586], [6.225, 3.099, 11.973], [1.358, 7.18, 3.051], [9.06, 1.187, 10.811], [11.4, 7.838, 7.313], [9.347, 4.421, 0.223], [1.128, 3.06, 3.016], [4.615, 3.004, 1.451], [6.985, 11.596, 12.467], [2.114, 3.539, 12.443], [2.537, 7.511, 13.188], [13.463, 6.511, 10.684], [4.207, 13.771, 13.132], [1.978, 10.943, 1.077], [12.582, 1.962, 0.23], [9.736, 0.779, 6.77], [4.341, 10.012, 3.656], [8.071, 0.607, 0.963], [7.165, 3.633, 8.408], [12.817, 2.752, 9.633], [0.999, 5.033, 6.713], [10.718, 5.258, 6.667], [8.071, 9.156, 5.37], [10.939, 2.857, 3.516], [0.822, 10.613, 9.679], [13.708, 10.318, 4.976], [2.906, 8.929, 6.077], [6.015, 13.561, 9.484], [10.087, 11.408, 2.716], [11.928, 12.916, 9.119], [10.522, 8.503, 13.467], [5.897, 10.86, 0.89], [4.137, 6.055, 8.964], [6.682, 12.773, 5.338], [2.987, 12.461, 6.979], [6.613, 6.837, 5.49], [7.221, 3.075, 4.316], [1.169, 8.246, 8.345], [5.43, 6.856, 1.968], [13.078, 5.901, 0.474], [3.498, 0.101, 3.457], [3.267, 2.184, 8.513], [3.225, 10.715, 11.036], [4.633, 3.976, 5.095], [6.547, 7.518, 12.323], [0.61, 13.589, 12.012], [11.056, 12.417, 13.391], [9.669, 5.465, 10.272], [13.562, 10.079, 0.62], [11.109, 11.196, 5.266], [13.282, 13.527, 2.638], [13.697, 1.15, 6.439], [10.981, 7.356, 2.861]]}}, "structure_relaxed_by_dft": {"cubic_cell_side_angstrom": 14.139, "positions_angstrom": {"Ge": [[4.966, 7.999, 7.523], [13.285, 1.619, 3.981], [7.525, 8.315, 0.957], [8.799, 13.154, 8.925], [8.892, 13.311, 12.974], [4.739, 11.525, 8.971], [8.673, 8.988, 3.158], [5.32, 0.22, 6.945], [13.355, 8.911, 3.072], [1.544, 13.58, 1.695], [11.855, 5.245, 4.177], [8.947, 6.569, 12.663], [1.715, 5.313, 0.686], [0.22, 5.246, 4.322], [5.913, 1.178, 0.038], [7.028, 2.08, 6.732], [2.137, 0.813, 13.718], [1.846, 2.373, 6.122]], "Si": [[11.557, 0.683, 10.367], [11.86, 4.215, 13.408], [4.433, 3.961, 13.526], [11.986, 4.489, 11.067], [11.501, 7.332, 9.549], [4.528, 12.061, 4.49], [12.546, 0.254, 12.411], [4.444, 4.161, 7.938], [4.852, 6.281, 13.763]], "Te": [[10.692, 9.498, 10.521], [6.557, 9.7, 8.757], [6.233, 2.856, 12.202], [1.324, 7.351, 3.232], [9.041, 0.954, 10.918], [11.246, 7.781, 7.108], [9.453, 4.525, 0.058], [1.068, 3.149, 2.999], [4.554, 2.746, 1.595], [7.307, 11.315, 12.472], [2.054, 3.401, 12.699], [2.659, 7.325, 13.172], [13.616, 6.357, 10.542], [4.309, 13.501, 13.204], [1.963, 11.172, 0.663], [12.491, 1.94, 0.142], [9.272, 0.805, 6.927], [4.422, 9.831, 3.521], [8.165, 0.385, 1.031], [6.807, 3.78, 8.637], [12.571, 2.757, 9.351], [1.012, 4.949, 6.733], [10.53, 5.21, 6.368], [8.073, 9.34, 5.618], [10.998, 2.878, 3.462], [0.833, 10.877, 9.947], [13.537, 10.443, 5.144], [2.825, 9.165, 6.388], [5.91, 13.79, 9.475], [10.011, 11.206, 2.662], [11.822, 12.863, 8.899], [10.656, 8.519, 13.065], [6.215, 10.686, 0.989], [3.866, 6.288, 9.182], [6.76, 12.997, 5.095], [3.303, 12.375, 6.804], [6.677, 6.936, 5.844], [6.816, 3.488, 4.591], [0.92, 8.614, 8.379], [5.703, 6.62, 1.959], [13.284, 5.932, 0.4], [3.451, 14.121, 3.443], [2.981, 2.264, 8.655], [3.351, 10.545, 10.954], [4.26, 4.481, 5.383], [6.471, 7.041, 11.925], [0.761, 13.839, 11.74], [11.292, 12.363, 13.258], [9.76, 5.538, 10.24], [13.582, 10.134, 0.728], [11.06, 11.802, 5.116], [13.229, 13.565, 2.524], [13.668, 0.911, 6.416], [11.082, 7.47, 2.787]]}}, "run_times": ["a learned potential's quench at 0.5 K/ps in LAMMPS, 4 melts to a run, 4 runs (400 atoms): 5,849 to 6,241 s each on 4 vCPUs (AMD EPYC).", "a learned potential's quench of 6 small cells in LAMMPS (81 atoms): 240 s on 4 vCPUs (AMD EPYC).", "r²SCAN-D3 relaxation, 6 runs (81 to 82 atoms): 158 to 759 s each on 16 vCPUs (AMD EPYC, Intel Xeon).", "r²SCAN-D3 single point, 6 runs (81 to 82 atoms): 9 to 37 s each on 16 vCPUs (AMD EPYC, Intel Xeon).", "HSE06 single point, 6 runs (81 to 82 atoms): 27 to 60 s each on 16 vCPUs (AMD EPYC, Intel Xeon)."]}